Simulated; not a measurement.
{"formula": "BaCe2Si2S8", "space_group": "Cc", "property": "effective masses", "method": {"name": "r²SCAN+rVV10 without spin–orbit coupling or phonons, as the bare bands' conductivity masses, averaged over each edge's carriers at 300 K", "program": "The DFT code and BoltzTraP2 26.3.1"}, "notes": ["A carrier's mass is the harmonic mean over directions.", "The distance to the next band is the least at one k-point, among the states within 0.1 eV of the edge.", "A density-of-states mass is that of one band with both spins which would hold as many carriers.", "The moments are held in their order, which a real crystal may have lost at 300 K. Another order, even of nearly the same energy, can halve or double a heavy mass.", "Values are capped at 50 mₑ. A heavier mass is only rough, and the interpolation's noise can make it far too light.", "Coordinates of k are in the reciprocal axes of the conventional cell.", "The remaining notes are on the crystal's structure and ground state.", "r²SCAN leaves the 4f electron of trivalent Ce at the Fermi level, which can make an insulator a metal. A partly filled 4f shell has several states in r²SCAN, and a calculation can end in one that is up to 0.1 eV per atom above the lowest.", "r²SCAN+rVV10 can choose the wrong magnetic order, or give one to a crystal that really has none."], "caution": "Some of these results are doubtful; see the notes after them.", "structure": {"cell": {"a": 15.465, "b": 9.276, "c": 10.284, "beta": 118.57}, "sites": [["Ba", "4a", 0, 0.073, 0], ["Ce", "4a", 0.1742, 0.443, 0.4846], ["Ce", "4a", 0.3293, 0.0962, 0.9871], ["Si", "4a", 0.0885, 0.2698, 0.7214], ["Si", "4a", 0.2592, 0.2376, 0.2578], ["S", "4a", 0.0057, 0.4036, 0.7873], ["S", "4a", 0.0104, 0.2727, 0.4841], ["S", "4a", 0.1076, 0.0648, 0.8182], ["S", "4a", 0.1197, 0.3325, 0.1823], ["S", "4a", 0.235, 0.3482, 0.7934], ["S", "4a", 0.2614, 0.0221, 0.1911], ["S", "4a", 0.3274, 0.2358, 0.4947], ["S", "4a", 0.3332, 0.3625, 0.1655]], "relaxed_in": "r²SCAN+rVV10", "starting_structure": "a guess, made by putting other elements into another crystal's structure, and relaxing or resizing it with learned potentials"}, "values": {"electron_mass_mₑ": "over 50", "electron_masses_by_direction_mₑ": {"at 6° from [10−1]": "over 50", "at 19° from [101]": "over 50", "along b": "over 50"}, "electron_density_of_states_mass_mₑ": 25, "effective_density_of_conduction_states_at_300_K_per_cm3": 3.2e+21, "conduction_bottom_at": "zone-boundary point k = (0, 0, 0.5)", "distance_to_the_next_conduction_band_of_its_spin_eV": 0.0, "distance_to_the_conduction_bottom_of_the_other_spin_eV": 0.77, "hole_mass_mₑ": "over 50", "hole_masses_by_direction_mₑ": {"at 7° from c": "over 50", "at 7° from the normal to the bc plane": "over 50", "along b": "over 50"}, "hole_density_of_states_mass_mₑ": 20, "effective_density_of_valence_states_at_300_K_per_cm3": 2.3e+21, "valence_top_at": "Γ", "distance_to_the_next_valence_band_of_its_spin_eV": 0.0, "distance_to_the_valence_top_of_the_other_spin_eV": 1.2}, "ground_state": {"method": "r²SCAN+rVV10", "program": "dft", "energy_above_hull_meV_per_atom": 0, "magnetic_order": "ferromagnetic", "kind_of_order_is_decided_in_this_method": false}, "notes_on_the_results": {"notes": ["Electrons, whose edge lies at the zone-boundary point k = (0, 0, 0.5): 120 mₑ at 6° from [10−1], 220 at 19° from [101] and 280 along b, with a harmonic mean of 190. Their density-of-states mass, that of one band with both spins which would hold as many carriers as all their valleys do, is 25.3 mₑ. Two bands of one spin meet at the edge, to within 5 meV. The other spin's edge lies about 0.77 eV higher.", "Holes, whose edge lies at Γ: 140 mₑ at 7° from c, 460 at 7° from the normal to the bc plane and 1200 along b, with a harmonic mean of 300. Their density-of-states mass, that of one band with both spins which would hold as many carriers as all their valleys do, is 20.3 mₑ. At the edge's own wavevector, the next band of its spin lies 0.03 eV lower. Among the states within 0.1 eV of the edge, that vertical distance falls to zero. The other spin's edge lies about 1.20 eV lower.", "HSE06 puts the conduction bottom at zone-boundary point k = (0.5, 0.5, −0.5), so the electrons' masses may differ from these.", "HSE06 puts the valence top at zone-boundary point k = (0.5, 0.5, 0), so the holes' masses may differ from these.", "The gap of these bands, 0.99 eV, is well under HSE06's, 3.76, so their edges may be other states than the real ones, or have other shapes.", "The conduction band may be cerium's 4f, which r²SCAN misplaces.", "A check of the slopes at some points suggests that the interpolation makes the electrons about 8% too heavy.", "A check of the slopes at some points suggests that the interpolation makes the holes about 8% too light.", "The remaining notes are on the crystal's structure and ground state.", "The magnetic order is undecided, since the lowest states are too close to rank with confidence.", "Beside the open 4f shell of trivalent Ce, the gap in r²SCAN+rVV10 usually opens at the 4f levels, and one of this size was typically a third of HSE06's in our tests."], "on_the_method": {"known_error": "We have no test on magnets or on bands as narrow as its electrons' and holes', whose masses depend strongly on the functional, and whose real carriers often hop as small polarons."}}, "run_times": {"this_property": ["r²SCAN+rVV10 single point with band energies, 5 runs (26 atoms, 60 k-points, spin-polarised): from 9.6 min (bands at 2 k-points) to 28 min (bands at 320 k-points) on 16 vCPUs (Intel Xeon), summing to 88 min.", "BoltzTraP2, band interpolation and Boltzmann transport (26 atoms, 16 bands, 28 irreducible k-points): 5 s on 4 vCPUs (AMD EPYC).", "Together these used 23 vCPU-hours."]}}